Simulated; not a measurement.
{"title": "Ordered monolayers of R–PO(OH)₂ (R = 11-hydroxyundecyl) on bare Ni(111)", "method": "Plane-wave PAW DFT in VASP 6.6.1, at 0 K with no vibrations. rev-vdW-DF2 relaxed the structures, and r²SCAN+rVV10, optB88-vdW and BEEF-vdW are single points on those. The three vdW-DFs use VASP's recommended PAW datasets at 500 eV, and r²SCAN+rVV10 harder ones at 600 eV. The single points have real-space projectors, a dipole correction and on a metal a finer mesh of k-points than the relaxations. Smearing is Gaussian, of 0.15 eV on a metal and otherwise 0.03, and energies are extrapolated to none. At each density, rigid molecules with extended chains were packed from random starts, the learned potential PET-MAD-S with D3 relaxed and varied the best of those, and DFT relaxed the lowest few. The free molecule is the lowest of up to four conformers, with its chain extended. A second search on the potential began from the lowest arrangements of the heads and their protons that it had found with ethyl tails. The face is a ferromagnet, with collinear spins.", "known_errors": "This kind of calculation missed our marks against measured monolayers, each of which was compared at its measured density, or else at the one with the lowest energy per molecule. For 33 layers the change of work function was off by 0.5 to 0.6 eV (69 to 87%, by the functional), mostly too negative, which is about as poor as guessing one value. Only 8 of those were measured from a clean face, and there rev-vdW-DF2 was off by 0.4 eV (56%). The tilts of 22 were off by 23° (109%), mostly too large. The thicknesses of 13 were off by 18%, and the densities of 18 by 19%, both mostly too small. The energies are unchecked. A second, harder search of 55 random layers found a packing over 0.1 eV lower for 3 of them, by up to 0.3 eV (16%). It moved their changes of work function, which depend strongly on the packing, by about 0.14 eV (12%) on average, and by up to 1.6 eV. Finer k-points moved 16 layers' energies by at most 0.02 eV (0.3% on average). The layer is a perfect crystal with at most three molecules in its cell, on a flat face. So small a cell can space the heads unevenly, which overstates a layer's crowding. A real layer has disordered chains, domains and pinholes, and may rebuild the face, as thiolates do on Cu, Ag and Au by binding adatoms. The search started from the stated form of the head, with acidic protons free to move, so another form may be lower. No barrier to forming the layer, or to its falling apart, was calculated. The energies leave out the entropy that a gas loses on binding, and any solvent, so they don't by themselves say which density forms. ", "face": {"name": "bare Ni(111)", "made": "The slab was cut from the bulk crystal, with 4 atomic layers. The lowest 2 are held at the bulk's places. It keeps the lattice constants of r²SCAN+rVV10, and was relaxed again in each layer's own cell."}, "molecule": {"formula": "C₁₁H₂₅O₄P", "smiles": "OP(=O)(O)CCCCCCCCCCCO", "R": "11-hydroxyundecyl"}, "equation": "R–PO(OH)₂ → RPO₃H* + ½ H₂", "notation": "* marks what is on the face, and a negative energy is downhill from the clean face and the gas. A tilt is from the face's normal, and the thickness runs from the clean face's highest atom to each molecule's highest, both other than H, and is averaged over the cell's molecules. The change of work function is that of the vacuum level over the face, against that under the slab. The change of moment is the whole cell's spin less the clean slab's, and is uncertain by about 0.2 μB, a third of a thiolate's.", "layers": [{"molecules_per_nm²": 4.81, "area_per_molecule_Å²": 20.8, "molecules_in_the_cell": 1, "k_points": "8×10, and 6×7 in r²SCAN+rVV10", "energy_of_the_equation_per_molecule_eV": {"rev-vdW-DF2": -2.42, "r²SCAN+rVV10": -2.81, "optB88-vdW": -2.93, "BEEF-vdW": -1.89}, "energy_per_area_in_rev-vdW-DF2_eV_per_nm²": -11.6, "change_of_work_function_eV": {"rev-vdW-DF2": -0.7, "r²SCAN+rVV10": -0.6, "optB88-vdW": -0.63, "BEEF-vdW": -0.49}, "change_of_moment_per_molecule_μB": {"rev-vdW-DF2": 0.2, "r²SCAN+rVV10": 0.1, "optB88-vdW": 0.2, "BEEF-vdW": 0.2}, "work_function_of_the_clean_slab_eV": {"rev-vdW-DF2": 5.36, "r²SCAN+rVV10": 5.02, "optB88-vdW": 5.39, "BEEF-vdW": 5.28}, "tilt_of_each_tail_degrees": [21], "thickness_Å": 17.2, "gauche_bonds_within_the_cell's_tails": 0, "each_molecule's_bonds_to_the_face_Å": ["O–Ni 1.94, O–Ni 2.00"], "packings_relaxed_with_the_potential": 239, "DFT's_other_packings_above_it_eV_per_molecule": [0.03, 0.14, 0.14]}, {"molecules_per_nm²": 3.85, "area_per_molecule_Å²": 26.0, "molecules_in_the_cell": 1, "k_points": "7×10, and 5×8 in r²SCAN+rVV10", "energy_of_the_equation_per_molecule_eV": {"rev-vdW-DF2": -2.29, "r²SCAN+rVV10": -2.83, "optB88-vdW": -2.82, "BEEF-vdW": -1.42}, "energy_per_area_in_rev-vdW-DF2_eV_per_nm²": -8.8, "change_of_work_function_eV": {"rev-vdW-DF2": -1.66, "r²SCAN+rVV10": -1.65, "optB88-vdW": -1.62, "BEEF-vdW": -1.5}, "change_of_moment_per_molecule_μB": {"rev-vdW-DF2": 0.2, "r²SCAN+rVV10": 0.2, "optB88-vdW": 0.2, "BEEF-vdW": 0.2}, "work_function_of_the_clean_slab_eV": {"rev-vdW-DF2": 5.37, "r²SCAN+rVV10": 5.0, "optB88-vdW": 5.39, "BEEF-vdW": 5.28}, "tilt_of_each_tail_degrees": [52], "thickness_Å": 12.4, "gauche_bonds_within_the_cell's_tails": 0, "each_molecule's_bonds_to_the_face_Å": ["O–Ni 2.02, O–Ni 2.05, O–Ni 2.23"], "packings_relaxed_with_the_potential": 240, "DFT's_other_packings_above_it_eV_per_molecule": [0.0, 0.01]}, {"molecules_per_nm²": 3.21, "area_per_molecule_Å²": 31.2, "molecules_in_the_cell": 1, "k_points": "7×9, and 5×6 in r²SCAN+rVV10", "energy_of_the_equation_per_molecule_eV": {"rev-vdW-DF2": -2.38, "r²SCAN+rVV10": -2.77, "optB88-vdW": -2.91, "BEEF-vdW": -1.81}, "energy_per_area_in_rev-vdW-DF2_eV_per_nm²": -7.6, "change_of_work_function_eV": {"rev-vdW-DF2": -1.11, "r²SCAN+rVV10": -1.09, "optB88-vdW": -1.06, "BEEF-vdW": -0.95}, "change_of_moment_per_molecule_μB": {"rev-vdW-DF2": 0.1, "r²SCAN+rVV10": 0.2, "optB88-vdW": 0.1, "BEEF-vdW": 0.2}, "work_function_of_the_clean_slab_eV": {"rev-vdW-DF2": 5.38, "r²SCAN+rVV10": 5.02, "optB88-vdW": 5.38, "BEEF-vdW": 5.28}, "tilt_of_each_tail_degrees": [57], "thickness_Å": 11.2, "gauche_bonds_within_the_cell's_tails": 0, "each_molecule's_bonds_to_the_face_Å": ["O–Ni 1.95, O–Ni 1.99"], "packings_relaxed_with_the_potential": 239, "DFT's_other_packings_above_it_eV_per_molecule": [0.02, 0.19]}], "between_the_densities": {"molecules_per_nm²_with_the_lowest_energy_per_molecule": {"rev-vdW-DF2": 4.81, "r²SCAN+rVV10": 3.85, "optB88-vdW": 4.81, "BEEF-vdW": 4.81}, "one_density_is_within_0.05_eV_of_the_lowest_in_every_method": true, "energy_of_each_added_molecule_eV": {"from 3.21 to 3.85 per nm²": {"rev-vdW-DF2": -1.9, "r²SCAN+rVV10": -3.1, "optB88-vdW": -2.4, "BEEF-vdW": 0.5}, "from 3.85 to 4.81 per nm²": {"rev-vdW-DF2": -2.9, "r²SCAN+rVV10": -2.7, "optB88-vdW": -3.4, "BEEF-vdW": -3.7}}, "note": "An added molecule's energy is a small difference between two layers, which magnifies their errors several times."}, "structure_of_one_layer": {"molecules_per_nm²": 4.81, "cell_Å": [[-4.901, 0.0, 0.0], [0.0, -4.244, 0.0], [0.0, 0.0, 42.0]], "atoms_Å": ["Ni -2.45 -2.83 1.00 held", "Ni -1.23 -3.54 3.00 held", "Ni -4.91 -0.01 5.01", "Ni -3.67 -0.72 6.96", "Ni 0.00 -2.83 1.00 held", "Ni -3.68 -3.54 3.00 held", "Ni -2.44 0.00 5.03", "Ni -1.19 -0.72 7.14", "Ni -1.23 -0.71 1.00 held", "Ni 0.00 -1.41 3.00 held", "Ni -3.67 -2.13 5.00", "Ni -2.46 -2.83 7.08", "Ni -3.68 -0.71 1.00 held", "Ni -2.45 -1.41 3.00 held", "Ni -1.24 -2.12 5.06", "Ni -4.89 -2.83 6.96", "O -2.89 -3.06 8.96", "P -1.89 -3.77 9.88", "O -0.87 -2.74 10.52", "O -1.07 -4.87 9.14", "C -2.80 -4.47 11.27", "C -2.00 -4.72 12.55", "C -2.86 -5.33 13.65", "C -2.09 -5.62 14.93", "C -2.95 -6.23 16.04", "C -2.16 -6.53 17.32", "C -3.02 -7.13 18.43", "C -2.23 -7.45 19.70", "C -3.08 -8.06 20.81", "C -2.28 -8.41 22.06", "C -3.13 -9.04 23.15", "O -2.36 -9.52 24.26", "H -0.82 -6.13 9.96", "H -3.27 -5.40 10.89", "H -3.63 -3.77 11.45", "H -1.56 -3.77 12.90", "H -1.15 -5.40 12.34", "H -3.71 -4.65 13.88", "H -3.33 -6.27 13.28", "H -1.62 -4.68 15.30", "H -1.24 -6.31 14.70", "H -3.78 -5.54 16.28", "H -3.42 -7.16 15.67", "H -1.33 -7.22 17.08", "H -1.68 -5.60 17.68", "H -3.85 -6.43 18.68", "H -3.51 -8.05 18.06", "H -1.40 -8.14 19.45", "H -1.75 -6.52 20.07", "H -3.90 -7.36 21.07", "H -3.58 -8.98 20.43", "H -1.79 -7.50 22.46", "H -1.46 -9.11 21.80", "H -3.66 -9.92 22.76", "H -3.91 -8.32 23.50", "H -1.99 -8.75 24.73"]}, "run_times": ["rev-vdW-DF2 relaxation of a molecule in VASP, with the learned potential PET-MAD-S choosing the steps, 4 runs (41 atoms): 391 to 635 s each on 32 vCPUs (AMD EPYC).", "single points of a molecule in VASP, in rev-vdW-DF2, optB88-vdW, BEEF-vdW (41 atoms): 490 s on 32 vCPUs (AMD EPYC).", "single points of a molecule in VASP, in r²SCAN+rVV10 (41 atoms): 431 s on 32 vCPUs (AMD EPYC).", "rev-vdW-DF2 relaxation of a molecule in VASP, with the learned potential PET-MAD-S choosing the steps (2 atoms): 160 s on 8 vCPUs (AMD EPYC).", "single points of a molecule in VASP, in rev-vdW-DF2, optB88-vdW, BEEF-vdW (2 atoms): 206 s on 8 vCPUs (AMD EPYC).", "single points of a molecule in VASP, in r²SCAN+rVV10 (2 atoms): 183 s on 8 vCPUs (AMD EPYC).", "search over packings with the learned potential PET-MAD-S and D3, 18 runs (28 to 64 atoms): 119 to 626 s each on 16 vCPUs (AMD EPYC, Intel Xeon).", "rev-vdW-DF2 relaxation in VASP, with the learned potential PET-MAD-S choosing the steps, 10 runs (56 to 64 atoms): 4,014 to 11,884 s each on 32 vCPUs (AMD EPYC, Intel Xeon).", "rev-vdW-DF2 relaxation in VASP, with the learned potential PET-MAD-S choosing the steps, 8 runs (16 to 24 atoms): 1,528 to 2,509 s each on 16 vCPUs (AMD EPYC).", "single points in VASP, in rev-vdW-DF2, optB88-vdW, BEEF-vdW, with spin, 10 runs (16 to 64 atoms): 2,346 to 9,147 s each on 32 vCPUs (AMD EPYC, Intel Xeon).", "single points in VASP, in r²SCAN+rVV10, with spin, 6 runs (16 to 64 atoms): 3,014 to 14,520 s each on 32 vCPUs (AMD EPYC, Intel Xeon)."]}